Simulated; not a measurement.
{"formula": "FrMn5Se8", "space_group": "C2/m", "property": "orbital make-up of the electronic states", "method": {"name": "r²SCAN, with Löwdin's projections of the states", "program": "our DFT code", "known_error": "In our tests on 61 crystals, our DFT code and VASP agreed within 0.05 eV on a centre and 1 point on a share nine times in ten, but another choice of orbitals often changes a share by 10 to 60% of itself, and typically moves a centre by 0.1 eV, or by 0.3 for an early metal's d and 0.7 for a metal's p."}, "notes": ["Our DFT code projects the states on free atoms' orbitals, made orthogonal by Löwdin's method, and our own script averages over energy, so counts and shares are approximate.", "A shell's centre is the mean energy of the middle 80% of its filled states, over all its element's atoms, and its marks are the means around their 10% and 90% points. Its count includes its share of the bonds, so a formally empty shell has one too.", "Energies are from the Fermi level, and states are counted down to −12 eV, or −17 for Se 4p. A shell may have gaps between its marks, so its centre is a mean and needn't be a level. Weight in a distant band can pull a mark far out, and the centre too.", "Densities of states are of both spins, and are converged to about 5%, except beside narrow peaks and in dips. Those at the Fermi level are averaged over about 0.1 eV, so beside a steep edge they take in its tail.", "The empty d shell of Fr isn't projected on, though those of Ca, Sr and Ba are. So the other atoms' figures take in part of that weight, and can read up to about a fifth higher than they would beside one of those three.", "The rest of the states lies in shells that aren't named, such as most elements' outer s, or in no orbital, as between the atoms. Most metals' empty p shells aren't projected on, so their neighbours' counts and shares take in part of that weight.", "These states are calculated without spin–orbit coupling, which would split Se 4p.", "The remaining notes are on the crystal's structure and ground state.", "Nearly all the compounds of Fr from which the hull is built are copies of like elements' compounds, so a missing competing phase is likelier than usual.", "Without a U, r²SCAN can turn an insulating sulfide or selenide with moments into a metal, as r²SCAN did GaV₄S₈ in our tests, though most such metals had no gap in HSE06 either.", "r²SCAN can give a metal moments that are too large, or that the real one lacks, and can choose the wrong order.", "r²SCAN's large moments on Mn made several metals' volumes over 5% too large in our tests."], "values": {"filled_shells": {"Mn 3d": {"electrons_per_atom": 5.3, "centre_eV": -3.62, "lower_mark_eV": -4.8, "upper_mark_eV": -1.9}, "Se 4p": {"electrons_per_atom": 4.8, "centre_eV": -3.1, "lower_mark_eV": -5.2, "upper_mark_eV": -1.0}}, "states_at_the_fermi_level_per_eV_per_atom": 0.5, "mean_states_per_eV_per_atom_in_ranges_from_the_fermi_level": {"−1.5 to 0 eV": 0.39, "−0.3 to 0 eV": 0.39, "0 to 0.3 eV": 0.45, "0 to 1.5 eV": 0.44}, "shares_at_the_fermi_level_percent": {"Se 4p": 71, "Mn 3d": 25, "the rest": 5}, "states_at_the_fermi_level_per_eV_per_atom_of_its_element": {"Mn 3d": 0.34, "Se 4p": 0.61}}, "structure": {"cell": {"a": 19.183, "b": 3.779, "c": 9.355, "beta": 104.74}, "sites": [["Fr", "2a", 0, 0, 0], ["Mn", "2d", 0, 0.5, 0.5], ["Mn", "4i", 0.1601, 0, 0.4843], ["Mn", "4i", 0.206, 0, 0.8395], ["Se", "4i", 0.0737, 0, 0.6556], ["Se", "4i", 0.2601, 0, 0.342], ["Se", "4i", 0.3312, 0, 0.0134], ["Se", "4i", 0.4135, 0, 0.6617]], "relaxed_in": "r²SCAN", "starting_structure": "a guess, made by putting other elements into another crystal's structure, with its cell estimated from like compounds, by learned potentials and a fit to DFT's volumes"}, "ground_state": {"method": "r²SCAN", "program": "our DFT code", "energy_above_hull_meV_per_atom": 22, "magnetic_order": "ferromagnetic"}, "notes_on_the_results": {"notes": ["Within 1.5 eV of the Fermi level the density of states, per eV and atom and averaged over about 0.1 eV, is highest (0.83) at the upper end of that range. Within 1.5 eV of the Fermi level it is lowest (0.26) at +1.00 eV."]}, "run_times": {"this_property": ["Our DFT code, r²SCAN single point with density of states (14 atoms, 400 k-points, 2,592-point k-mesh for the density of states, spin-polarised): 10 min on 16 vCPUs (Intel Xeon)."]}}